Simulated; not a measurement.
{"material": "amorphous Si₇₉Mg₁₆Ta₅ oxide", "family": "silicate, aluminate and oxynitride glasses", "design": {"Al": 0, "Mg": 16, "Sr": 0, "La": 0, "Y": 0, "Sc": 0, "Ta": 5, "Ti": 0, "nitrogen": 0}, "nominal_atomic_percent": {"Si": 27.57, "Mg": 5.58, "Ta": 1.75, "O": 65.1}, "method": "One small cell of this glass, which a learned potential quenched from the melt. r²SCAN in the DFT code relaxed the atoms without spin, in a cell whose volume the potential had set, and HSE06 was run on the result. A gap lies between a cell's highest filled and lowest empty levels at Γ, so tail and defect states count. The formation energy is from the elements' crystals and O₂ and N₂ molecules, with no correction. The quench is many orders of magnitude faster than any real melt's, and the glass has no hydrogen or pores, so a deposited film may be denser or lighter. This composition may crystallise or unmix when it is really melted.", "check_against_measurements": "None of these values has been checked against measurements.", "atoms_in_the_cell": {"Mg": 4, "O": 53, "Si": 22, "Ta": 2}, "shows_crystalline_order": false, "formation_energy_ev_per_atom": -2.92, "r2scan_gap_ev": 4.557, "hse06_gap_ev": 5.773, "relaxation": {"converged": true, "steps": 6, "energy_change_ev": -0.113, "largest_force_left_ev_per_angstrom": 0.061}, "structure_from_the_learned_potential": {"cubic_cell_side_angstrom": 10.595, "positions_angstrom": {"Mg": [[8.898, 6.774, 3.403], [5.166, 10.169, 6.457], [1.351, 7.77, 1.599], [6.077, 6.775, 2.817]], "O": [[2.887, 4.529, 2.033], [4.849, 10.43, 10.258], [7.458, 8.044, 3.415], [9.508, 1.19, 7.247], [4.007, 1.004, 6.545], [3.21, 8.278, 0.861], [1.36, 1.171, 6.275], [10.382, 9.779, 5.519], [0.875, 8.504, 3.333], [10.25, 1.829, 9.77], [5.134, 3.973, 3.183], [10.078, 6.537, 1.941], [0.821, 1.736, 1.367], [8.077, 2.767, 8.988], [6.459, 4.266, 7.724], [5.591, 6.847, 0.885], [10.538, 6.798, 7.703], [8.738, 5.253, 6.507], [10.085, 7.129, 5.127], [3.686, 1.799, 0.689], [1.755, 10.242, 10.316], [6.549, 6.63, 6.591], [6.793, 8.85, 10.512], [1.897, 3.525, 10.29], [0.468, 9.916, 8.026], [2.886, 6.032, 6.926], [6.191, 1.511, 1.28], [8.579, 8.143, 8.74], [3.849, 5.253, 10.26], [7.404, 2.674, 3.297], [7.655, 0.06, 2.929], [1.346, 5.872, 0.467], [9.996, 3.97, 0.968], [8.75, 1.694, 1.282], [0.701, 4.922, 6.022], [6.669, 4.241, 5.266], [2.461, 1.494, 8.603], [6.448, 4.69, 10.204], [0.338, 8.159, 9.955], [2.703, 3.385, 6.88], [5.442, 9.29, 2.48], [9.507, 5.96, 9.982], [2.475, 8.3, 8.426], [4.297, 6.448, 3.402], [8.122, 0.145, 9.182], [5.336, 6.857, 8.912], [1.86, 8.202, 5.817], [7.452, 5.374, 3.092], [6.392, 9.076, 7.889], [4.373, 8.17, 6.753], [6.211, 9.817, 4.995], [2.892, 4.581, 4.613], [5.558, 2.32, 9.442]], "Si": [[2.814, 7.647, 6.973], [5.132, 1.374, 0.095], [7.484, 1.48, 2.228], [3.804, 4.943, 3.325], [10.321, 5.532, 0.737], [10.076, 2.38, 0.762], [7.491, 9.262, 9.147], [0.549, 8.471, 4.868], [6.639, 3.483, 9.109], [6.693, 4.072, 3.664], [5.329, 5.869, 10.218], [2.324, 4.724, 6.101], [6.725, 9.474, 3.561], [5.705, 7.603, 7.544], [7.118, 5.097, 6.529], [2.711, 1.761, 7.018], [1.344, 9.206, 9.17], [10.159, 5.998, 6.354], [8.985, 1.455, 8.764], [0.138, 0.227, 6.721], [2.556, 4.756, 0.474], [9.855, 7.255, 9.1]], "Ta": [[4.955, 8.81, 0.749], [2.036, 1.584, 10.433]]}}, "structure_relaxed_by_dft": {"cubic_cell_side_angstrom": 10.595, "positions_angstrom": {"Mg": [[8.894, 6.771, 3.385], [5.136, 10.182, 6.442], [1.376, 7.757, 1.651], [6.071, 6.789, 2.839]], "O": [[2.894, 4.583, 2.03], [4.814, 10.416, 10.292], [7.472, 8.054, 3.419], [9.538, 1.219, 7.238], [4.044, 1.064, 6.607], [3.221, 8.261, 0.893], [1.402, 1.155, 6.275], [10.376, 9.798, 5.526], [0.85, 8.527, 3.347], [10.229, 1.804, 9.778], [5.142, 3.981, 3.151], [10.111, 6.529, 1.947], [0.836, 1.758, 1.36], [8.064, 2.761, 8.975], [6.438, 4.269, 7.729], [5.606, 6.844, 0.885], [10.545, 6.765, 7.708], [8.714, 5.264, 6.491], [10.061, 7.145, 5.13], [3.71, 1.815, 0.735], [1.779, 10.245, 10.325], [6.511, 6.608, 6.542], [6.802, 8.856, 10.486], [1.93, 3.523, 10.288], [0.485, 9.939, 8.033], [2.863, 6.024, 6.92], [6.215, 1.504, 1.258], [8.585, 8.129, 8.695], [3.857, 5.267, 10.248], [7.416, 2.685, 3.299], [7.643, 0.062, 2.94], [1.344, 5.877, 0.446], [9.995, 3.973, 0.948], [8.765, 1.689, 1.302], [0.685, 4.936, 5.967], [6.636, 4.214, 5.263], [2.462, 1.517, 8.635], [6.435, 4.649, 10.218], [0.329, 8.17, 9.94], [2.664, 3.398, 6.901], [5.439, 9.24, 2.489], [9.493, 5.979, 9.996], [2.467, 8.295, 8.431], [4.31, 6.452, 3.437], [8.109, 0.137, 9.123], [5.384, 6.834, 8.907], [1.837, 8.205, 5.829], [7.445, 5.385, 3.109], [6.386, 9.053, 7.857], [4.356, 8.161, 6.759], [6.199, 9.82, 4.996], [2.913, 4.567, 4.616], [5.541, 2.29, 9.423]], "Si": [[2.796, 7.636, 6.978], [5.134, 1.353, 0.098], [7.488, 1.483, 2.241], [3.824, 4.955, 3.327], [10.327, 5.535, 0.731], [10.078, 2.373, 0.758], [7.486, 9.24, 9.117], [0.533, 8.49, 4.875], [6.617, 3.464, 9.105], [6.683, 4.075, 3.652], [5.347, 5.861, 10.227], [2.305, 4.72, 6.085], [6.74, 9.475, 3.579], [5.696, 7.583, 7.519], [7.095, 5.08, 6.507], [2.718, 1.778, 7.045], [1.349, 9.214, 9.18], [10.141, 6.004, 6.338], [8.988, 1.452, 8.746], [0.162, 0.242, 6.719], [2.56, 4.771, 0.47], [9.864, 7.256, 9.094]], "Ta": [[4.957, 8.791, 0.768], [2.076, 1.591, 10.468]]}}, "run_times": ["a learned potential's quench at 7 K/ps in LAMMPS, 4 melts to a run, 4 runs (400 to 402 atoms): 4,644 to 5,069 s each on 4 vCPUs (AMD EPYC).", "a learned potential's quench of 6 small cells in LAMMPS (81 atoms): 293 s on 4 vCPUs (AMD EPYC).", "r²SCAN relaxation, 6 runs (81 to 83 atoms): 34 to 66 s each on 16 vCPUs (AMD EPYC, Intel Xeon).", "r²SCAN single point, 6 runs (81 to 83 atoms): 9 to 15 s each on 16 vCPUs (AMD EPYC, Intel Xeon).", "HSE06 single point, 6 runs (81 to 83 atoms): 15 to 30 s each on 16 vCPUs (AMD EPYC, Intel Xeon)."]}